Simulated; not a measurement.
{"series": "Core-level shifts of the host's atoms around a guest on a site of N next to a vacancy of N in wurtzite GaN", "what_changes": "the guest and the charge, and with them at times the shape or the kind of site", "about": "These values are gathered from the members' own records, and the series may have further members that aren't given here. A pair of members is compared in the methods that have both. The methods disagree on it if two put it in opposite orders, each by more than any stated margin, and it's otherwise too close to tell if one is within that margin. Signs are counted likewise. A percentage is null where the mean size is within the margin. Agreement between methods doesn't show that they're right.", "quantities": [{"quantity": "the Ga 2p shift of the defect's own Ga, or else of the one whose bonds it changes most, or if our count of bonds finds none, of the one within 5.5 Å that has the largest initial-state shift, against its own site in the perfect crystal (or, if it's on none, the mean of the sites), in eV", "methods_and_checks": ["Each is a ΔSCF shift in VASP, with a whole core hole, on r²SCAN's structure in a cell of 156 sites, and is positive for a higher binding energy. A small v is a vacancy. This method missed its lab check: r²SCAN's shifts of hosts' atoms were a mean 56% off those measured for the same bonds at surfaces, at interfaces and in films, mostly too large at charged defects and too small at neutral ones, and its shifts of guests were 89% off. That of Si–H in silicon had the wrong sign, and no metal's line was checked."], "members": [{"member": "As_N–v_N(+1)", "note": "The Ga is on or near a site of its own, 1.7 Å from the nearest part of the defect, and has 2 N at 1.96 Å, 1 As at 2.28 Å and 1 Ga at 2.69 Å.", "r²SCAN": 0.33, "HSE06": 0.37, "PBEsol": 0.34}, {"member": "As_N–v_N(+3)", "note": "The Ga is on or near a site of its own, 2.2 Å from the nearest part of the defect, and has 2 N at 1.86 Å and 1 As at 2.24 Å.", "r²SCAN": 1.7, "HSE06": 1.83, "PBEsol": 1.63}, {"member": "As_N–v_N(-1)", "note": "The Ga is on or near a site of its own, 1.7 Å from the nearest part of the defect, and has 2 N at 1.99 Å, 1 As at 2.33 Å and 1 Ga at 2.46 Å.", "r²SCAN": -0.92, "HSE06": -0.95, "PBEsol": -0.89}, {"member": "O_N–v_N(0)", "note": "The Ga is on or near a site of its own, 1.7 Å from the nearest part of the defect, and has 2 N at 2.00 Å, 1 O at 2.20 Å and 1 Ga at 2.65 Å.", "r²SCAN": -0.12, "HSE06": -0.11, "PBEsol": -0.14}, {"member": "P_N–v_N(+1)", "note": "The Ga is on or near a site of its own, 1.7 Å from the nearest part of the defect, and has 2 N at 1.95 to 1.96 Å and 1 P at 2.22 Å.", "r²SCAN": 0.35, "HSE06": 0.39, "PBEsol": 0.36}, {"member": "P_N–v_N(+3)", "note": "The Ga is on or near a site of its own, 2.2 Å from the nearest part of the defect, and has 2 N at 1.85 Å and 1 P at 2.17 Å.", "r²SCAN": 1.73, "HSE06": 1.85, "PBEsol": 1.65}, {"member": "P_N–v_N(-1)", "note": "The Ga is on or near a site of its own, 1.7 Å from the nearest part of the defect, and has 2 N at 1.99 Å, 1 P at 2.29 Å and 1 Ga at 2.49 Å.", "r²SCAN": -0.92, "HSE06": -0.95, "PBEsol": -0.89}, {"member": "S_N–v_N(0)", "note": "The Ga is on or near a site of its own, 1.7 Å from the nearest part of the defect, and has 2 N at 1.96 to 1.97 Å, 1 S at 2.40 Å and 1 Ga at 2.47 Å.", "r²SCAN": -0.21, "HSE06": -0.21, "PBEsol": -0.21}], "agreement": {"margin": 0.1, "all methods": {"on_each_member's_sign": {"agree": 8, "disagree": 0}, "on_each_pair's_order": {"agree": 24, "disagree": 0, "too_close_to_tell": 4}}, "HSE06 against r²SCAN": {"on_each_member's_sign": {"agree": 8, "disagree": 0}, "on_each_pair's_order": {"agree": 24, "disagree": 0, "too_close_to_tell": 4}, "mean_difference": 0.035, "mean_absolute_difference_as_percent_of_the_mean_size": 6.4, "mean_absolute_difference_in_changes_between_members_as_percent_of_their_mean_size": 6.0}, "PBEsol against r²SCAN": {"on_each_member's_sign": {"agree": 8, "disagree": 0}, "on_each_pair's_order": {"agree": 24, "disagree": 0, "too_close_to_tell": 4}, "mean_difference": -0.0113, "mean_absolute_difference_as_percent_of_the_mean_size": 4.0, "mean_absolute_difference_in_changes_between_members_as_percent_of_their_mean_size": 4.1}}}, {"quantity": "the N 1s shift of any N that is bonded to H, or else of the defect's own N, or else of the one whose bonds it changes most, or if our count of bonds finds none, of the one within 5.5 Å that has the largest initial-state shift, against its own site in the perfect crystal (or, if it's on none, the mean of the sites), in eV", "methods_and_checks": ["Each is a ΔSCF shift in VASP, with a whole core hole, on r²SCAN's structure in a cell of 156 sites, and is positive for a higher binding energy. A small v is a vacancy. This method missed its lab check: r²SCAN's shifts of hosts' atoms were a mean 56% off those measured for the same bonds at surfaces, at interfaces and in films, mostly too large at charged defects and too small at neutral ones, and its shifts of guests were 89% off. That of Si–H in silicon had the wrong sign, and no metal's line was checked."], "members": [{"member": "As_N–v_N(+1)", "note": "The N is on or near a site of its own, 3.2 Å from the nearest part of the defect, and has 4 Ga at 1.90 to 2.00 Å. It was chosen for its initial-state shift.", "r²SCAN": 0.61, "HSE06": 0.63, "PBEsol": 0.58}, {"member": "As_N–v_N(+3)", "note": "The N is on or near a site of its own, 3.2 Å from the nearest part of the defect, and has 4 Ga at 1.88 to 2.05 Å. It was chosen for its initial-state shift.", "r²SCAN": 1.33, "HSE06": 1.39, "PBEsol": 1.29}, {"member": "As_N–v_N(-1)", "note": "The N is on or near a site of its own, 3.4 Å from the nearest part of the defect, and has 4 Ga at 1.89 to 2.00 Å. It was chosen for its initial-state shift.", "r²SCAN": -0.87, "HSE06": -0.88, "PBEsol": -0.82}, {"member": "O_N–v_N(0)", "note": "The N is on or near a site of its own, 3.2 Å from the nearest part of the defect, and has 4 Ga at 1.93 to 1.97 Å. It was chosen for its initial-state shift. Another N's initial-state shift in r²SCAN is the other way, +0.15 eV against this one's -0.19.", "r²SCAN": -0.3, "HSE06": -0.31, "PBEsol": -0.27}, {"member": "P_N–v_N(+1)", "note": "The N is on or near a site of its own, 3.2 Å from the nearest part of the defect, and has 4 Ga at 1.91 to 1.99 Å. It was chosen for its initial-state shift.", "r²SCAN": 0.59, "HSE06": 0.61, "PBEsol": 0.56}, {"member": "P_N–v_N(+3)", "note": "The N is on or near a site of its own, 3.2 Å from the nearest part of the defect, and has 4 Ga at 1.88 to 2.03 Å. It was chosen for its initial-state shift.", "r²SCAN": 1.29, "HSE06": 1.34, "PBEsol": 1.26}, {"member": "P_N–v_N(-1)", "note": "The N is on or near a site of its own, 3.4 Å from the nearest part of the defect, and has 4 Ga at 1.89 to 1.99 Å. It was chosen for its initial-state shift.", "r²SCAN": -0.86, "HSE06": -0.88, "PBEsol": -0.81}, {"member": "S_N–v_N(0)", "note": "The N is on or near a site of its own, 3.4 Å from the nearest part of the defect, and has 4 Ga at 1.90 to 1.99 Å. It was chosen for its initial-state shift.", "r²SCAN": -0.53, "HSE06": -0.54, "PBEsol": -0.48}], "agreement": {"margin": 0.1, "all methods": {"on_each_member's_sign": {"agree": 8, "disagree": 0}, "on_each_pair's_order": {"agree": 25, "disagree": 0, "too_close_to_tell": 3}}, "HSE06 against r²SCAN": {"on_each_member's_sign": {"agree": 8, "disagree": 0}, "on_each_pair's_order": {"agree": 25, "disagree": 0, "too_close_to_tell": 3}, "mean_difference": 0.0125, "mean_absolute_difference_as_percent_of_the_mean_size": 3.1, "mean_absolute_difference_in_changes_between_members_as_percent_of_their_mean_size": 3.2}, "PBEsol against r²SCAN": {"on_each_member's_sign": {"agree": 8, "disagree": 0}, "on_each_pair's_order": {"agree": 25, "disagree": 0, "too_close_to_tell": 3}, "mean_difference": 0.00625, "mean_absolute_difference_as_percent_of_the_mean_size": 4.9, "mean_absolute_difference_in_changes_between_members_as_percent_of_their_mean_size": 4.4}}}]}